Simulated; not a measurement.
{"series": "Guests on sites of Si at the coherent twin boundary on (1 1 1) in diamond-cubic Si", "what_changes": "the guest", "about": "These values are gathered from the members' own records, and the series may have further members that aren't given here. A pair of members is compared in the methods that have both. The methods disagree on it if two put it in opposite orders, each by more than any stated margin, and it's otherwise too close to tell if one is within that margin. Signs are counted likewise. A percentage is null where the mean size is within the margin. Agreement between methods doesn't show that they're right.", "quantities": [{"quantity": "the segregation energy on the site nearest the fault's middle, in eV", "methods_and_checks": ["Each energy is against a site far from the fault, and is negative where the fault binds the guest. r²SCAN relaxed a member in the DFT code, with plane waves and PAW, and any other functional is a single point on that structure, scaled to its own volume but for HSE06 and TASK. No segregation energy has been checked against a measurement."], "members": [{"member": "N on a site of Si, neutral, with its carrier, as in a heavily doped crystal", "note": "Every method takes the structures that r²SCAN prefers. At one or more sites, PBEsol prefers another form or spin, so from its own lowest structures its energies would differ.", "r2SCAN": -0.04, "HSE06": -0.051}, {"member": "O on a site of Si, neutral", "r2SCAN": 0.026, "HSE06": 0.001, "PBEsol": 0.001}, {"member": "V on a site of Si, at a charge of +1", "note": "In HSE06 the DFT code warned of excitonic_instability. That is a numerical caution on a cell with little or no gap, and not a finding. At some sites the cell has almost no gap, so a level is partly filled, and the guest needn't have the cell's charge. The cell has no gap at any site in r²SCAN, so this may be a neutral V beside a hole in the valence band.", "r2SCAN": 0.02, "HSE06": 0.012, "PBEsol": 0.03}, {"member": "As on a site of Si, at a charge of +1", "r2SCAN": -0.018, "HSE06": -0.013, "PBEsol": -0.017}]}, {"quantity": "the segregation energy on the next site, 2.0 Å from the fault's middle, in eV", "methods_and_checks": ["Each energy is against a site far from the fault, and is negative where the fault binds the guest. r²SCAN relaxed a member in the DFT code, with plane waves and PAW, and any other functional is a single point on that structure, scaled to its own volume but for HSE06 and TASK. No segregation energy has been checked against a measurement."], "members": [{"member": "N on a site of Si, neutral, with its carrier, as in a heavily doped crystal", "note": "Every method takes the structures that r²SCAN prefers. At one or more sites, PBEsol prefers another form or spin, so from its own lowest structures its energies would differ.", "r2SCAN": -0.021, "HSE06": -0.021}, {"member": "O on a site of Si, neutral", "r2SCAN": -0.042, "HSE06": -0.031, "PBEsol": -0.034}, {"member": "V on a site of Si, at a charge of +1", "note": "In HSE06 the DFT code warned of excitonic_instability. That is a numerical caution on a cell with little or no gap, and not a finding. At some sites the cell has almost no gap, so a level is partly filled, and the guest needn't have the cell's charge. The cell has no gap at any site in r²SCAN, so this may be a neutral V beside a hole in the valence band.", "r2SCAN": -0.014, "HSE06": -0.019, "PBEsol": 0.0}, {"member": "As on a site of Si, at a charge of +1", "r2SCAN": 0.012, "HSE06": 0.013, "PBEsol": 0.013}]}]}